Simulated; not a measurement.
{"title": "Ordered monolayers of R–SH (R = butyl) on bare Mo(110)", "method": "Plane-wave PAW DFT in VASP 6.6.1, at 0 K with no vibrations. rev-vdW-DF2 relaxed the structures, and r²SCAN+rVV10, optB88-vdW and BEEF-vdW are single points on those. The three vdW-DFs use VASP's recommended PAW datasets at 500 eV, and r²SCAN+rVV10 harder ones at 600 eV. The single points have real-space projectors, a dipole correction and on a metal a finer mesh of k-points than the relaxations. Smearing is Gaussian, of 0.15 eV on a metal and otherwise 0.03, and energies are extrapolated to none. At each density, rigid molecules with extended chains were packed from random starts, the learned potential PET-MAD-S with D3 relaxed and varied the best of those, and DFT relaxed the lowest few. The free molecule is the lowest of up to four conformers, with its chain extended. Where a layer seemed to lie too high it had a further start, which was built from a like layer with another tail or on a like face, or came from a longer search on the potential.", "known_errors": "This kind of calculation missed our marks against measured monolayers, each of which was compared at its measured density, or else at the one with the lowest energy per molecule. For 33 layers the change of work function was off by 0.5 to 0.6 eV (69 to 87%, by the functional), mostly too negative, which is about as poor as guessing one value. Only 8 of those were measured from a clean face, and there rev-vdW-DF2 was off by 0.4 eV (56%). The tilts of 22 were off by 23° (109%), mostly too large. The thicknesses of 13 were off by 18%, and the densities of 18 by 19%, both mostly too small. The energies are unchecked. A second, harder search of 55 random layers found a packing over 0.1 eV lower for 3 of them, by up to 0.3 eV (16%). It moved their changes of work function, which depend strongly on the packing, by about 0.14 eV (12%) on average, and by up to 1.6 eV. Finer k-points moved 16 layers' energies by at most 0.02 eV (0.3% on average). The layer is a perfect crystal with at most three molecules in its cell, on a flat face. So small a cell can space the heads unevenly, which overstates a layer's crowding. A real layer has disordered chains, domains and pinholes, and may rebuild the face, as thiolates do on Cu, Ag and Au by binding adatoms. The search started from the stated form of the head, with acidic protons free to move, so another form may be lower. No barrier to forming the layer, or to its falling apart, was calculated. The energies leave out the entropy that a gas loses on binding, and any solvent, so they don't by themselves say which density forms. ", "face": {"name": "bare Mo(110)", "made": "The slab was cut from the bulk crystal, with 4 atomic layers. The lowest 2 are held at the bulk's places. It keeps the lattice constants of r²SCAN+rVV10, and was relaxed again in each layer's own cell."}, "molecule": {"formula": "C₄H₁₀S", "smiles": "SCCCC", "R": "butyl"}, "equation": "R–SH → RS* + ½ H₂", "notation": "* marks what is on the face, and a negative energy is downhill from the clean face and the gas. A tilt is from the face's normal, and the thickness runs from the clean face's highest atom to each molecule's highest, both other than H, and is averaged over the cell's molecules. The change of work function is that of the vacuum level over the face, against that under the slab.", "layers": [{"molecules_per_nm²": 4.77, "area_per_molecule_Å²": 21.0, "molecules_in_the_cell": 1, "k_points": "9×10", "energy_of_the_equation_per_molecule_eV": {"rev-vdW-DF2": -2.7, "r²SCAN+rVV10": -2.88, "optB88-vdW": -2.76, "BEEF-vdW": -2.33}, "energy_per_area_in_rev-vdW-DF2_eV_per_nm²": -12.9, "change_of_work_function_eV": {"rev-vdW-DF2": -2.06, "r²SCAN+rVV10": -2.13, "optB88-vdW": -2.01, "BEEF-vdW": -1.89}, "work_function_of_the_clean_slab_eV": {"rev-vdW-DF2": 4.85, "r²SCAN+rVV10": 4.76, "optB88-vdW": 4.85, "BEEF-vdW": 4.79}, "tilt_of_each_tail_degrees": [43], "thickness_Å": 6.2, "gauche_bonds_within_the_cell's_tails": 0, "each_molecule's_bonds_to_the_face_Å": ["S–Mo 2.43, S–Mo 2.47, S–Mo 2.50"], "packings_relaxed_with_the_potential": 52, "DFT's_other_packings_above_it_eV_per_molecule": [0.04, 0.04, 0.06]}, {"molecules_per_nm²": 4.09, "area_per_molecule_Å²": 24.5, "molecules_in_the_cell": 2, "k_points": "4×9", "energy_of_the_equation_per_molecule_eV": {"rev-vdW-DF2": -2.75, "r²SCAN+rVV10": -2.93, "optB88-vdW": -2.78, "BEEF-vdW": -2.39}, "energy_per_area_in_rev-vdW-DF2_eV_per_nm²": -11.2, "change_of_work_function_eV": {"rev-vdW-DF2": -1.94, "r²SCAN+rVV10": -2.01, "optB88-vdW": -1.9, "BEEF-vdW": -1.78}, "work_function_of_the_clean_slab_eV": {"rev-vdW-DF2": 4.84, "r²SCAN+rVV10": 4.77, "optB88-vdW": 4.85, "BEEF-vdW": 4.8}, "tilt_of_each_tail_degrees": [45, 59], "thickness_Å": 5.7, "gauche_bonds_within_the_cell's_tails": 0, "each_molecule's_bonds_to_the_face_Å": ["S–Mo 2.40, S–Mo 2.41, S–Mo 2.61, S–Mo 2.84", "S–Mo 2.42, S–Mo 2.47, S–Mo 2.49"], "packings_relaxed_with_the_potential": 78, "DFT's_other_packings_above_it_eV_per_molecule": [0.05, 0.06]}, {"molecules_per_nm²": 3.58, "area_per_molecule_Å²": 28.0, "molecules_in_the_cell": 1, "k_points": "8×8", "energy_of_the_equation_per_molecule_eV": {"rev-vdW-DF2": -2.79, "r²SCAN+rVV10": -2.95, "optB88-vdW": -2.84, "BEEF-vdW": -2.41}, "energy_per_area_in_rev-vdW-DF2_eV_per_nm²": -10.0, "change_of_work_function_eV": {"rev-vdW-DF2": -1.55, "r²SCAN+rVV10": -1.62, "optB88-vdW": -1.52, "BEEF-vdW": -1.41}, "work_function_of_the_clean_slab_eV": {"rev-vdW-DF2": 4.84, "r²SCAN+rVV10": 4.76, "optB88-vdW": 4.86, "BEEF-vdW": 4.79}, "tilt_of_each_tail_degrees": [63], "thickness_Å": 5.3, "gauche_bonds_within_the_cell's_tails": 0, "each_molecule's_bonds_to_the_face_Å": ["S–Mo 2.43, S–Mo 2.48, S–Mo 2.49"], "packings_relaxed_with_the_potential": 64, "DFT's_other_packings_above_it_eV_per_molecule": [0.04, 0.1]}], "between_the_densities": {"molecules_per_nm²_with_the_lowest_energy_per_molecule": {"rev-vdW-DF2": 3.58, "r²SCAN+rVV10": 3.58, "optB88-vdW": 3.58, "BEEF-vdW": 3.58}, "one_density_is_within_0.05_eV_of_the_lowest_in_every_method": true, "energy_of_each_added_molecule_eV": {"from 3.58 to 4.09 per nm²": {"rev-vdW-DF2": -2.4, "r²SCAN+rVV10": -2.8, "optB88-vdW": -2.4, "BEEF-vdW": -2.3}, "from 4.09 to 4.77 per nm²": {"rev-vdW-DF2": -2.4, "r²SCAN+rVV10": -2.6, "optB88-vdW": -2.6, "BEEF-vdW": -2.0}}, "note": "An added molecule's energy is a small difference between two layers, which magnifies their errors several times."}, "structure_of_one_layer": {"molecules_per_nm²": 4.77, "cell_Å": [[0.908, 5.134, 0.0], [-3.63, 2.567, 0.0], [0.0, 0.0, 30.0]], "atoms_Å": ["Mo -2.72 3.85 1.00 held", "Mo -1.82 5.13 3.22 held", "Mo -1.82 1.27 5.45", "Mo -0.90 2.55 7.61", "Mo 0.00 3.85 1.00 held", "Mo 0.00 0.00 3.22 held", "Mo -2.71 3.86 5.44", "Mo -1.81 5.12 7.66", "Mo -1.82 1.28 1.00 held", "Mo -0.91 2.57 3.22 held", "Mo -0.00 3.85 5.46", "Mo 0.01 -0.02 7.61", "S -0.35 4.13 9.43", "C -0.74 4.69 11.17", "C -2.02 4.10 11.74", "C -2.22 4.52 13.20", "C -3.49 3.95 13.82", "H -0.78 5.79 11.10", "H 0.14 4.41 11.77", "H -1.98 2.99 11.66", "H -2.88 4.42 11.12", "H -1.34 4.20 13.79", "H -2.23 5.62 13.26", "H -4.38 4.26 13.25", "H -3.47 2.85 13.84", "H -3.62 4.30 14.86"]}, "run_times": ["rev-vdW-DF2 relaxation of a molecule in VASP, with the learned potential PET-MAD-S choosing the steps, 2 runs (15 atoms): 190 to 277 s each on 32 vCPUs (AMD EPYC).", "single points of a molecule in VASP, in rev-vdW-DF2, optB88-vdW, BEEF-vdW (15 atoms): 207 s on 32 vCPUs (Intel Xeon).", "single points of a molecule in VASP, in r²SCAN+rVV10 (15 atoms): 176 s on 32 vCPUs (Intel Xeon).", "rev-vdW-DF2 relaxation of a molecule in VASP, with the learned potential PET-MAD-S choosing the steps (2 atoms): 160 s on 8 vCPUs (AMD EPYC).", "single points of a molecule in VASP, in rev-vdW-DF2, optB88-vdW, BEEF-vdW (2 atoms): 206 s on 8 vCPUs (AMD EPYC).", "single points of a molecule in VASP, in r²SCAN+rVV10 (2 atoms): 183 s on 8 vCPUs (AMD EPYC).", "search over packings with the learned potential PET-MAD-S and D3, 2 runs (26 to 30 atoms): 122 to 186 s each on 16 vCPUs (AMD EPYC).", "rev-vdW-DF2 relaxation in VASP, with the learned potential PET-MAD-S choosing the steps, 15 runs (12 to 30 atoms): 445 to 2,405 s each on 16 vCPUs (AMD EPYC, Intel Xeon).", "single points in VASP, in rev-vdW-DF2, optB88-vdW, BEEF-vdW, 8 runs (12 to 30 atoms): 1,365 to 4,152 s each on 16 vCPUs (AMD EPYC).", "single points in VASP, in r²SCAN+rVV10, 6 runs (12 to 56 atoms): 1,098 to 4,558 s each on 32 vCPUs (AMD EPYC).", "single points in VASP, in rev-vdW-DF2, with spin, 2 runs (26 to 30 atoms): 490 to 849 s each on 16 vCPUs (AMD EPYC, Intel Xeon).", "search over packings with the learned potential PET-MAD-S and D3 (56 atoms): 403 s on 32 vCPUs (AMD EPYC).", "rev-vdW-DF2 relaxation in VASP, with the learned potential PET-MAD-S choosing the steps, 3 runs (56 atoms): 1,829 to 3,584 s each on 32 vCPUs (AMD EPYC, Intel Xeon).", "single points in VASP, in rev-vdW-DF2, optB88-vdW, BEEF-vdW, 2 runs (56 atoms): 2,135 to 2,790 s each on 32 vCPUs (AMD EPYC).", "single points in VASP, in rev-vdW-DF2, with spin (56 atoms): 770 s on 32 vCPUs (AMD EPYC)."]}